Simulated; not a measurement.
{"reaction": "Ti(CH3)2Cp2 + N2H4 → Ti(NH2NH)(CH3)Cp2 + CH4", "what": "Protolysis in the gas: the NH2NH of N2H4 takes the place of CH3 on Ti, and that leaves with its H.", "abbreviations": {"Cp": "cyclopentadienyl, C5H5"}, "about": "One reaction of two uncharged molecules in the gas. The first is a precursor for atomic layer or chemical vapour deposition, a fragment of one or the product of its earlier exchanges, and the other a co-reactant, etchant, by-product or radical that it may meet. Such reactions run where doses overlap, and are only analogues of those on a surface. The reaction was listed by rule, so the same pair may react faster in another way, and its molecules may never have been made. Each is taken as a monomer, though some, such as BH3 and many of Al's, dimerise. Formulas show which atoms are joined, and no multiple bonds.", "method": {"program": "PySCF 2.15.1, in Gaussian basis sets with density fitting. Elements beyond Kr have scalar-relativistic core potentials, and lighter ones no relativity.", "search": "The learned potential OrbMol-v2 searched each molecule's shapes, conformers and spins. It sought the path from random guesses with the bonds half made, and by drawing the free molecules together, and followed each saddle down on both sides. Isomers of one complex are taken to interconvert freely.", "structures": "The lowest few forms of each molecule and the lowest path's saddles were relaxed in ωB97X-D3(BJ), in def2-TZVP with def2-SVP on C and H. So were that path's intermediates, and the reactants' complex and the deepest one where the potential binds them by over 34 kJ/mol, in one whole spin. That functional also gave the harmonic vibrations (by finite differences), the dipoles, the Mayer bond orders and the Hirshfeld charges, whose free atoms are spherical, spin-restricted Hartree–Fock ones.", "energies": "Single points on those structures in def2-TZVPD, with no counterpoise correction. ωB97M-V is the main method, and each molecule has the spin that is lowest in it. Open shells are unrestricted, and so is a singlet saddle, pair's complex or molecule with a partly filled d shell, where ωB97X-D3(BJ) finds that lower. Those states were tested for stability only in that functional, from which the others start. The d⁰ molecules of Cr, Ru and Os were tested too, unless a doubt says otherwise, but are taken as open shells only where all four functionals prefer that by 8 kJ/mol or more, since exact exchange favours it. Other singlet molecules are restricted and untested. r²SCAN has no exact exchange, and usually puts barriers too low. Spin–orbit coupling is left out, but for the levels of free O, OH and halogen atoms, which are from separate first-order PBE0 runs in our DFT code.", "thermal_terms": "Ideal gases at 1 bar, of rigid rotors with unscaled harmonic vibrations, each in one conformer. The entropy of modes under about 100 cm⁻¹ is damped by Grimme's formula. All the methods share these terms.", "rates": "Transition-state theory from the free reactants over each saddle, with Eckart's tunnelling. That is in series with their meeting, as hard spheres 5 Å across, and with the products' parting, by detailed balance with such a meeting (or for a single product, with its falling apart at kT/h). They're forward rates, in the limit of high pressure, with any complex in a steady state. An error of 10 kJ/mol changes one eightfold at 300 °C. The shared entropies' error can be tenfold too, and isn't in the spread."}, "known_errors": ["Against measurements on small molecules, ωB97M-V missed three of our five marks. Its reaction enthalpies are off by 7 kJ/mol on average (8%) in 27 cases with no transition metal, which passed, and by 20 (24%) in 14 with one, which missed. Its 16 rates of abstraction are off threefold on average, which passed. Its 12 other rates are off twentyfold, and their changes between like cases by 106%, which missed. The worst are its only two of transition metals: Ti(NMe2)4 with NH3 is ten million times too slow, for no known reason, and Fe(CO)4 with H2, which changes spin, 20,000 times too fast. Its 20 activation energies are off by 7 kJ/mol (42%), which missed. In that order CCSD(T), which lacks that Ti case, is off by 6%, 16%, elevenfold, eightfold and 21%. Four more cases have no calculated rate. Nearly all the rates are of silanes and germanes, and none is of Mo, W, Ru, Rh or Ir, nor of an exchange between centres, a silylation, an addition to an oxo or a transfer of O.", "In 47 random cases with a rate, most of them small, a separate search from other random starts gave one over ten times higher in 1 (2%), by 300,000 times, and over ten times lower in 2.", "DFT refines only the potential's lowest saddle for a stage, unless that fails. "], "molecules": {"Ti(CH3)2Cp2": {"spin": "singlet", "reacting_bonds": ["Ti–C 2.14 Å, order 1.11"], "dipole_D": 1.65, "symmetry_number": 2}, "N2H4": {"spin": "singlet", "reacting_bonds": ["H–N 1.02 Å, order 0.99"], "dipole_D": 2.04, "symmetry_number": 2}, "Ti(NH2NH)(CH3)Cp2": {"spin": "singlet", "reacting_bonds": ["Ti–N 1.93 Å, order 1.09; summed over that group's 2 donor atoms, 1.16"], "dipole_D": 1.54, "symmetry_number": 1}, "CH4": {"spin": "singlet", "reacting_bonds": ["H–C 1.10 Å, order 1.00"], "dipole_D": 0.0, "symmetry_number": 12}}, "reaction_enthalpy_at_298_K_kJ_mol": {"ωB97M-V": -101.5, "PW6B95-D3(BJ)": -110.5, "PBE0-D3(BJ)": -106.0, "r²SCAN-D4": -118.2, "range": "16.7 kJ/mol, 15% of their mean size", "signs": "agree"}, "of_which_zero_point_kJ_mol": -1.9, "reaction_entropy_at_298_K_J_mol_K": -27.7, "ωB97M-V_reaction_free_energy_at_1_bar_kJ_mol": {"100 °C": -91.1, "200 °C": -88.3, "300 °C": -85.4, "400 °C": -82.5}, "paths": [{"whole_spin": "singlet", "tries": 208, "path": "The lowest found. A lower one may exist.", "stages": [{"saddle_between": "the reactants' complex and the products' complex, by descents on the potential, whose saddle is like this one", "imaginary_mode_cm-1": "1548i", "enthalpy_over_the_free_reactants_at_298_K_kJ_mol": {"ωB97M-V": 111.5, "PW6B95-D3(BJ)": 96.6, "PBE0-D3(BJ)": 95.5, "r²SCAN-D4": 82.7, "range": "28.8 kJ/mol, 30% of their mean size", "signs": "agree"}, "of_which_zero_point_kJ_mol": -3.8, "entropy_at_298_K_J_mol_K": -176.5, "parting": ["Ti–C 2.80 Å, order 0.45", "H–N 1.24 Å, order 0.39"], "forming": ["Ti–N 2.18 Å, order 0.61; summed over that group's 2 donor atoms, 0.68", "H–C 1.45 Å, order 0.53"], "other_bonds_between_the_two": ["Ti–H 2.15 Å, order 0.16"], "charge_on_the_first_reactants_atoms_e": 0.01, "structure_Å": "Ti 0.00 0.00 0.00; C -0.80 0.59 1.96; H -0.88 1.69 2.03; H -0.11 0.27 2.76; H -1.79 0.16 2.18; C 2.41 0.16 -1.42; H 1.86 -0.21 -2.30; H 3.15 -0.62 -1.15; H 2.97 1.05 -1.75; C -0.09 1.65 -1.74; H 0.84 2.02 -2.18; C -0.74 2.20 -0.62; H -0.41 3.06 -0.05; C -1.89 1.41 -0.35; H -2.62 1.59 0.43; C -1.94 0.38 -1.30; H -2.71 -0.39 -1.37; C -0.80 0.50 -2.15; H -0.54 -0.16 -2.98; C 0.72 -2.15 -0.78; H 1.35 -2.23 -1.66; C -0.68 -2.20 -0.76; H -1.33 -2.31 -1.63; C -1.11 -2.03 0.58; H -2.14 -1.99 0.93; C 0.04 -1.95 1.40; H 0.05 -1.85 2.48; C 1.17 -1.99 0.56; H 2.21 -1.93 0.87; N 2.44 0.69 1.96; H 3.22 0.19 1.53; H 1.94 0.02 2.53; N 1.59 1.17 0.92; H 1.38 2.13 1.11; H 1.98 0.80 -0.19"}]}], "rates": {"°C": [100, 200, 300, 400], "log10_rate_constant_cm3_per_molecule_and_s": {"ωB97M-V": [-30.3, -27.3, -25.2, -23.6], "PW6B95-D3(BJ)": [-28.3, -25.7, -23.8, -22.5], "PBE0-D3(BJ)": [-28.1, -25.5, -23.7, -22.4], "r²SCAN-D4": [-26.4, -24.1, -22.5, -21.4], "range": [3.9, 3.2, 2.7, 2.2]}, "ωB97M-V_log10_chance_per_collision": [-21.0, -18.0, -15.9, -14.4], "ωB97M-V_limited_at_300_°C_by": "a saddle", "ωB97M-V_tunnelling_factor_at_the_highest_saddle": [8.2, 3.0, 2.0, 1.7]}, "run_times": ["search over shapes, conformers and spins, with the learned potential OrbMol-v2, 2 runs (29 to 30 atoms): 190 to 371 s each on 16 vCPUs (AMD EPYC).", "ωB97X-D3(BJ) relaxations and vibrations, and single points in four functionals, in PySCF (29 atoms): 4,002 s on 8 vCPUs (AMD EPYC).", "search over shapes, conformers and spins, with the learned potential OrbMol-v2, 2 runs (5 to 6 atoms): 9 to 16 s each on 4 vCPUs (AMD EPYC, Intel Xeon).", "ωB97X-D3(BJ) relaxations and vibrations, and single points in four functionals, in PySCF, 2 runs (5 to 6 atoms): 15 to 35 s each on 4 vCPUs (AMD EPYC).", "ωB97X-D3(BJ) relaxations and vibrations, and single points in four functionals, in PySCF (30 atoms): 5,674 s on 16 vCPUs (Intel Xeon).", "search for a reaction's path, with the learned potential OrbMol-v2, 2 runs (35 atoms): 2,493 to 3,128 s each on 16 vCPUs (AMD EPYC).", "ωB97X-D3(BJ) saddle search and vibrations, and single points in four functionals, in PySCF (35 atoms): 4,617 s on 16 vCPUs (AMD EPYC)."]}